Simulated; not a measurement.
{"formula": "In2Se5", "space_group": "Cc", "property": "phonon spectrum", "method": {"name": "harmonic phonons by finite displacements in r²SCAN+rVV10", "program": "The DFT code for the forces and phonopy 4.13 for the interpolation, with our own scripts for the force constants and sums", "known_error": "In our tests of r²SCAN on insulators without moments, the highest optical frequency at Γ, without any longitudinal shift, was typically 1.3% from the measured one (91 crystals) and the entropy at 298 K 1.2% (62), with nine in ten within about 6 and 4%, but one soft polar mode was 30% too low."}, "notes": ["The force constants are from frozen waves at 6 distinct wavevectors, on a superlattice that is at least 8 Å across.", "The LO–TO splitting is from Born charges and ε∞ found by perturbation theory with r²SCAN.", "The optical frequencies at Γ are without the shift of the longitudinal modes.", "The sums over the modes are given whether or not the crystal survives to each temperature, and leave out anharmonicity and thermal expansion.", "An instability between the calculated wavevectors could be missed, as could a weak one to a uniform strain.", "The Debye temperature is that of a Debye spectrum with the same mean frequency, and can lie far from the usual one, which rests on the sound waves.", "The dispersion's lines are in the reciprocal axes of the conventional cell, and run from Γ up to the wave that doubles the primitive cell. A point with * is interpolated, which is least sure for the lowest branches, and can make a real mode imaginary. At ζ = 0 the longitudinal modes have their shift for that direction. On a superlattice under 10 Å across, a low mode with * can be off by half or more, as one was in our test of HfVGe. Here the interpolation may well make the lowest modes too soft.", "Wavevectors q are in the reciprocal axes of the conventional cell. After ≡ comes the shortest equivalent one.", "The remaining notes are on the crystal's structure and ground state.", "The gap in r²SCAN+rVV10 is typically 20 to 30% too narrow, by our tests."], "caution": "Some of these results are doubtful; see the notes after them.", "values": {"has_imaginary_modes": false, "highest_frequency_cm-1": 254, "optical_frequencies_at_gamma_cm-1": [26, 28, 38, 41, 42, 46, 50, 51, 58, 64, 65, 80, 87, 91, 91, 107, 108, 119, 124, 140, 149, 152, 154, 173, 173, 174, 176, 184, 185, 187, 196, 220, 223, 229, 230, 245, 246, 248, 250], "highest_longitudinal_frequency_at_gamma_cm-1": 253, "frequencies_at_zone_boundary_cm-1": {"q = (0, 0, 1/2)": [12, 12, 23, 23, 30, 30, 43, 43, 50, 50, 52, 52, 65, 65, 85, 85, 91, 91, 108, 108, 122, 122, 150, 150, 153, 153, 173, 173, 175, 175, 186, 186, 195, 195, 223, 223, 230, 230, 246, 246, 249, 249], "q = (1, 0, 0) ≡ (0, 1, 0)": [22, 25, 28, 33, 35, 36, 41, 45, 45, 47, 50, 58, 67, 67, 78, 81, 94, 97, 108, 111, 117, 123, 139, 150, 153, 154, 173, 173, 174, 176, 182, 186, 187, 196, 222, 224, 234, 236, 239, 247, 251, 254], "q = (1, 0, 1/2) ≡ (0, 1, 1/2)": [26, 26, 28, 28, 35, 35, 43, 43, 48, 48, 52, 52, 67, 67, 81, 81, 95, 95, 109, 109, 121, 121, 146, 146, 153, 153, 173, 173, 175, 175, 185, 185, 190, 190, 223, 223, 235, 235, 242, 242, 253, 253], "q = (1/2, 1/2, 1/2)": [44, 45, 47, 48, 49, 51, 52, 56, 58, 61, 71, 73, 78, 82, 90, 94, 99, 99, 109, 112, 114, 117, 142, 142, 148, 149, 180, 181, 184, 185, 192, 192, 201, 201, 217, 218, 234, 236, 237, 238, 247, 250], "q = (1/2, 1/2, 0)": [44, 45, 46, 47, 50, 51, 54, 56, 57, 61, 73, 75, 78, 80, 90, 90, 98, 100, 110, 112, 114, 116, 140, 144, 148, 148, 180, 181, 184, 186, 191, 194, 200, 201, 217, 217, 234, 236, 237, 238, 248, 248]}, "dispersion_cm-1": {"(ζ, 0, 0)": {"ζ = 0": [0, 0, 0, 26, 28, 38, 41, 44, 46, 51, 53, 58, 64, 65, 80, 87, 91, 91, 107, 108, 119, 128, 140, 149, 152, 153, 173, 174, 176, 183, 184, 185, 196, 201, 223, 223, 230, 233, 245, 247, 250, 250], "ζ = 1/2*": [43, 43, 46, 47, 51, 52, 54, 56, 59, 60, 73, 75, 78, 79, 90, 93, 96, 100, 111, 112, 114, 116, 140, 144, 148, 148, 180, 181, 184, 186, 191, 194, 200, 201, 217, 217, 235, 235, 237, 238, 248, 248], "ζ = 1": [22, 25, 28, 33, 35, 36, 41, 45, 45, 47, 50, 58, 67, 67, 78, 81, 94, 97, 108, 111, 117, 123, 139, 150, 153, 154, 173, 173, 174, 176, 182, 186, 187, 196, 222, 224, 234, 236, 239, 247, 251, 254]}, "(0, ζ, 0)": {"ζ = 0": [0, 0, 0, 26, 28, 38, 41, 42, 46, 50, 51, 58, 65, 65, 80, 87, 91, 93, 107, 108, 119, 124, 140, 151, 152, 159, 173, 173, 174, 176, 184, 186, 187, 196, 220, 224, 229, 237, 246, 246, 248, 253], "ζ = 1/2*": [14, 15, 26, 29, 33, 37, 40, 41, 44, 49, 50, 58, 66, 66, 80, 84, 93, 95, 107, 109, 119, 124, 140, 151, 152, 157, 172, 173, 174, 176, 183, 186, 187, 196, 221, 224, 231, 237, 242, 247, 250, 254], "ζ = 1": [22, 25, 28, 33, 35, 36, 41, 45, 45, 47, 50, 58, 67, 67, 78, 81, 94, 97, 108, 111, 117, 123, 139, 150, 153, 154, 173, 173, 174, 176, 182, 186, 187, 196, 222, 224, 234, 236, 239, 247, 251, 254]}, "(0, 0, ζ)": {"ζ = 0": [0, 0, 0, 26, 28, 39, 41, 45, 46, 51, 52, 58, 64, 65, 80, 87, 91, 92, 107, 108, 119, 124, 149, 152, 153, 153, 173, 173, 174, 176, 185, 186, 195, 196, 222, 223, 229, 230, 245, 248, 248, 250], "ζ = 1/4*": [8, 8, 16, 24, 26, 38, 40, 45, 46, 51, 52, 55, 64, 65, 82, 87, 91, 92, 107, 108, 120, 123, 149, 151, 153, 153, 173, 173, 174, 176, 185, 186, 195, 196, 223, 223, 230, 230, 245, 247, 249, 250], "ζ = 1/2": [12, 12, 23, 23, 30, 30, 43, 43, 50, 50, 52, 52, 65, 65, 85, 85, 91, 91, 108, 108, 122, 122, 150, 150, 153, 153, 173, 173, 175, 175, 186, 186, 195, 195, 223, 223, 230, 230, 246, 246, 249, 249]}}, "density_of_states": {"bin_width_cm-1": 20, "percent_of_modes": [1, 9, 14, 8, 11, 8, 3, 9, 8, 8, 5, 10, 7]}, "mean_frequency_cm-1": 131, "mean_frequency_by_element_cm-1": {"In": 116, "Se": 136}, "debye_temperature_of_the_mean_frequency_K": 250, "widest_gap_cm-1": 13, "branch_groups": [{"branches": 22, "range_cm-1": [0, 127], "kinetic_energy_percent": {"Se": 67, "In": 33}}, {"branches": 4, "range_cm-1": [139, 159], "kinetic_energy_percent": {"Se": 79, "In": 21}}, {"branches": 8, "range_cm-1": [172, 204], "kinetic_energy_percent": {"Se": 76, "In": 24}}, {"branches": 8, "range_cm-1": [217, 254], "kinetic_energy_percent": {"Se": 75, "In": 25}}], "zero_point_energy_meV_per_atom": 24.3, "vibrational_free_energy_meV_per_atom": {"50 K": 23, "100 K": 16, "200 K": -11, "298 K": -50, "600 K": -211, "1000 K": -484}, "vibrational_entropy_J_per_K_mol_atoms": {"50 K": 8.2, "100 K": 18.3, "200 K": 32.7, "298 K": 42.1, "600 K": 59.1, "1000 K": 71.8}, "isochoric_heat_capacity_J_per_K_mol_atoms": {"50 K": 10.9, "100 K": 18.2, "200 K": 22.8, "298 K": 23.9, "600 K": 24.7, "1000 K": 24.8}, "isochoric_specific_heat_at_298_K_J_per_g_K": 0.268, "mean_on_site_force_constant_N_per_m": {"In": 131, "Se": 109}, "rms_displacement_along_one_axis_at_298_K_Å": null, "rms_displacement_along_one_axis_at_0_K_Å": null, "rms_displacement_by_axis_at_298_K_Å": null}, "structure": {"cell": {"a": 4.091, "b": 15.516, "c": 12.247, "beta": 93.76}, "sites": [["In", "4a", 0, -0.0025, 0], ["In", "4a", 0.0418, 0.3797, 0.1914], ["Se", "4a", 0.0438, 0.0156, 0.7234], ["Se", "4a", 0.0786, 0.311, 0.6002], ["Se", "4a", 0.405, 0.3442, 0.4496], ["Se", "4a", 0.4629, 0.2765, 0.7476], ["Se", "4a", 0.4907, 0.1058, 0.4704]], "relaxed_in": "r²SCAN+rVV10", "starting_structure": "a guess, made by putting other elements into another crystal's structure, and relaxing or resizing it with learned potentials"}, "ground_state": {"method": "r²SCAN+rVV10", "program": "dft", "energy_above_hull_meV_per_atom": 19, "magnetic_order": "none"}, "notes_on_the_results": {"notes": ["No mode is imaginary at the wavevectors that were calculated. Between them the interpolation dips to 6i cm⁻¹ in a few modes, which is probably its own error.", "The zone's boundary is listed only where a wave doubles the cell. The softest mode there has 63% of its kinetic energy on Se and 37% on In.", "The displacements are unsettled and may be far off, and the sums at 50 to 200 K are less sure than the rest, since they rest on the longest waves, which the interpolation makes too soft.", "The remaining notes are on the crystal's structure and ground state.", "An estimate puts this formula's other structure higher. It rests on a stored DFT result in the DFT code's r²SCAN, shifted by a fit to the scale of the DFT code's r²SCAN+rVV10. Only the shift depends on a structure that a learned potential relaxed."]}, "run_times": {"this_property": ["r²SCAN+rVV10 single point, 190 runs: from 15 s (14 atoms, 80 k-points) to 86 s (28 atoms, 40 k-points) on 16 vCPUs, summing to 1.7 h.", "r²SCAN DFPT permittivity and Born charges with their ground state (14 atoms, 45 k-points, further k-points of its own for the field's response): 1.7 min on 16 vCPUs (AMD EPYC).", "phonopy, phonon spectrum and thermal properties from given force constants (14 atoms): 4 s on 4 vCPUs (AMD EPYC).", "phonopy, phonon density of states from given force constants (14 atoms): 2 s on 4 vCPUs (AMD EPYC).", "phonopy, phonon dispersion from given force constants (14 atoms): 2 s on 4 vCPUs (AMD EPYC).", "Together these used 27 vCPU-hours."]}}